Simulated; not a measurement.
{"formula": "FrScS2", "space_group": "R-3m", "property": "relaxed structure and formation energy", "method": {"name": "r²SCAN+rVV10", "program": "dft", "known_error": "On compounds with a large volume per atom in our tests, it missed measured formation enthalpies by 0.06 eV per atom and volumes by 1.7% on average."}, "notes": ["A learned potential took the relaxation's first steps, and DFT finished it. No distortion of lower symmetry was looked for, except any that an order of spins or orbitals brings, so the crystal may be unstable against one.", "The values with spin–orbit coupling rest on a further run, with no atom moved. All the others leave it out.", "The hull is built from a list of measured and predicted phases of these elements, in the same method. Most of those were relaxed by a learned potential and then loosely by DFT, which in a few left the potential's cell as it was.", "Nearly all the compounds of Fr from which the hull is built are copies of like elements' compounds, so a missing competing phase is likelier than usual.", "Francium has no stable isotope, so this crystal is radioactive.", "The gap in r²SCAN+rVV10 is typically 20 to 30% too narrow, by our tests."], "caution": "Some of these results are doubtful; see the notes after them.", "structure": {"cell": {"a": 3.881, "c": 24.186}, "sites": [["Fr", "3a", 0, 0, 0], ["Sc", "3b", 0, 0, 0.5], ["S", "6c", 0, 0, 0.2235]], "relaxed_in": "r²SCAN+rVV10", "before_relaxation": {"source": "a guess, made by putting other elements into another crystal's structure, with its cell estimated from like compounds, by learned potentials and a fit to DFT's volumes", "space_group": "R-3m", "cell": {"a": 3.932, "c": 24.004}, "sites": [["Fr", "3a", 0, 0, 0], ["Sc", "3b", 0, 0, 0.5], ["S", "6c", 0, 0, 0.2247]]}}, "values": {"formation_energy_eV_per_atom": -1.951, "energy_above_hull_meV_per_atom": 0, "band_gap_eV": 1.9, "gap_is_direct": false, "least_direct_gap_eV": 2.57, "density_g_per_cm3": 5.24, "volume_Å3_per_atom": 26.29, "magnetic_order": "none", "formation_energy_with_spin_orbit_eV_per_atom": -1.955, "band_gap_with_spin_orbit_eV": 1.83, "least_direct_gap_with_spin_orbit_eV": 2.51, "dimensions_of_bonding": 3, "is_polar": false, "nearest_neighbours_Å": {"Sc–S": 2.63, "Fr–S": 3.48}, "neighbours": {"Fr": "6 S at 3.48 Å", "Sc": "6 S at 2.63 Å [ScS₆ octahedron, angles 85 to 95°]", "S": "3 Sc at 2.63 Å and 3 Fr at 3.48 Å"}, "shortest_distances_of_other_pairs_Å": {"Fr–Fr": 3.88, "Sc–Sc": 3.88}, "lowest_mixture_of_other_formulas": [{"formula": "FrSc3S5", "space_group": "Pnma", "share_of_atoms": 0.562, "formation_energy_eV_per_atom": -2.158, "structure_is_by_analogy": true}, {"formula": "Fr3ScS3", "space_group": "C2/m", "share_of_atoms": 0.438, "formation_energy_eV_per_atom": -1.666, "structure_is_by_analogy": true}], "energy_above_that_mixture_meV_per_atom": -9}, "notes_on_the_results": {"notes": ["Through its 6 S, Sc shares edges with 6 Sc. That count leaves out Fr.", "The formation energy is relative to bcc Fr (a calculated form, as the solid has never been made), hcp Sc (ferromagnetic in r²SCAN+rVV10, unlike the real metal; the moments lower that metal by about 40 meV per Sc atom) and orthorhombic S₈.", "Another structure of this formula, one built by analogy with a form of CsLuS₂, in space group P6_3/mmc, lies 2 meV per atom below the crystal, which counts as a tie, and has nearly the same volume.", "The relaxed crystal is itself among the listed phases, one built by analogy with a form of CsLuS₂.", "No moments survive from a start with parallel spins.", "The band gap is indirect, from Γ to the zone-boundary point k = (0, 0.5, 1). The least direct gap lies at Γ. Here k is in the reciprocal axes of the conventional cell."]}, "run_times": {"relaxation_and_ground_state": ["The learned potential PET-MAD, first guess at the structure, which DFT may not use (4 atoms): 14 s on 4 vCPUs (AMD EPYC).", "r²SCAN+rVV10 single point, 3 runs (4 atoms): from 10 s (64 k-points) to 19 s (100 k-points, spin-polarised) on 4 vCPUs (Intel Xeon), summing to 40 s.", "r²SCAN+rVV10 relaxation (4 atoms, 100 k-points, 5 steps): 56 s on 4 vCPUs (Intel Xeon).", "r²SCAN+rVV10 single point with band energies, 2 runs (4 atoms, 100 k-points): 12 s (bands at 26 k-points) and 16 s (bands at 80 k-points) on 4 vCPUs (Intel Xeon).", "r²SCAN+rVV10+SOC single point with band energies (4 atoms, 64 k-points, bands at 9 k-points): 24 s on 4 vCPUs (Intel Xeon).", "Together these used 11 vCPU-minutes."]}}